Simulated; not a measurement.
{"material": "F-43m TiNiSn(110) on P-3m1 BaMg₂Sb₂(0001)", "family": "junctions of semiconductors and insulators", "design": {"substrate": "BaMg2Sb2", "film": "TiNiSn", "fit": 1}, "method": "One abrupt interface between two stoichiometric slabs in vacuum, at 0 K, with the film strained to the substrate. Indices are on the axes of each space group's standard setting. Each crystal was relaxed beforehand in r²SCAN+rVV10 in VASP. The learned potential PET-MAD ranked its faces and endings, and with D3 chose the arrangement, and but for magnetic metals and some other magnets set the film's thinning and inner displacements and each slab's far face, which DFT holds as they are. r²SCAN+rVV10 in our DFT code (PAW, 480 eV, dipole correction) relaxed up to 6 Å on each side of the interface, and the same atoms of each slab alone, for up to three pairs of endings. The values are those of the pair with the highest work of separation less the cost of its two cuts, which is the potential's less what the bare slabs gain in DFT. Band edges are those of the unstrained bulk crystals in HSE06, plus any spin–orbit shift from r²SCAN in VASP, lined up by the atoms' potentials in each slab's middle, and followed to the interface along any field there.", "check_against_measurements": {"summary": "The valence offsets were compared with published measurements on 103 pairs, whatever face was measured, and the conduction offsets on 40, many of them derived from measured gaps. They were 0.91 and 0.93 eV off (root mean square). Half of the valence offsets were within 0.38 eV, but 19 missed by over 1 eV, and the worst by 3.9 eV. Sorted afterwards, those with a face that is said to be made neutral by a partly filled plane, or with a warning of a field, did no better than predicting no change, and those with a gap of over 6 eV were about 1.2 eV off. The work and the dipole are unchecked. About a fifth of the library was added after this comparison: most of its magnets, ordered alloys and semimetals, every crystal of over 24 atoms, and those with Pr, Nd or a noble gas.", "properties": {"valence offset": {"bar": "missed, with a mean error in a change of 0.92 eV, against a bar of 0.35 and 1.76 for predicting no change", "least_change_taken_as_resolved": "0.95 eV"}, "conduction offset": {"bar": "missed, with a mean error in a change of 0.70 eV, against a bar of 0.35 and 1.42 for predicting no change", "least_change_taken_as_resolved": "0.95 eV"}}}, "known_limit": "Our DFT code often warns that a k-mesh, which is shifted off Γ, lacks the crystal's symmetry. For 107 bulk crystals with that warning, the HSE06 gaps were within 0.1 eV of VASP's. Its effect on the slabs is untested.", "warnings": ["Nothing tests how far the two crystals would react in time, or whether this interface could be grown. Other faces, endings or oxygen contents can give very different values."], "caution": "Some of these results are doubtful; see the notes after them.", "substrate": {"formula": "BaMg2Sb2", "space_group": "P-3m1", "lattice_lengths_A": [4.776, 4.776, 8.149], "face": "(0001)", "cells_in_the_ending": 1, "outer_planes_before_relaxing": "Mg, Sb at 0.9 Å", "on_the_relaxed_bare_face": "each element's outermost atom lies at a depth of 0.0 Å for Mg, 0.5 Å for Sb and 2.8 Å for Ba", "hse06_gap_eV": 1.17, "r2scan_rvv10_gap_without_spin_orbit_coupling_eV": 1.16, "spin_orbit_coupling_included": true, "bare_ionisation_energy_eV": 4.18, "bare_electron_affinity_eV": 3.02}, "film": {"formula": "TiNiSn", "space_group": "F-43m", "lattice_lengths_A": [5.893, 5.893, 5.893], "face": "(110)", "cells_in_the_ending": 1, "outer_planes_before_relaxing": "TiNiSn, TiNiSn at 2.1 Å", "on_the_relaxed_bare_face": "each element's outermost atom lies at a depth of 0.0 Å for Sn, 0.3 Å for Ti and 0.3 Å for Ni", "note": "The lattice lengths are the unstrained crystal's, and the bare levels the strained film's.", "hse06_gap_eV": 0.6, "r2scan_rvv10_gap_without_spin_orbit_coupling_eV": 0.54, "spin_orbit_coupling_included": true, "bare_ionisation_energy_eV": 4.85, "bare_electron_affinity_eV": 4.25}, "fit": "4 cells of TiNiSn(110) on 5 of BaMg₂Sb₂(0001), with [1-10] along [1-100], in 98.8 Å² and 207 atoms; the film is strained by +1.3% and −0.7% in the plane and +0.0% along its normal", "values": {"valence_offset_eV": 0.36, "conduction_offset_eV": -0.21, "work_of_separation_J_per_m2": 1.57, "shortest_distance_across_A": 2.44, "interface_dipole_eV": 1.02, "alignment": "straddling (type I), with the lower conduction edge in TiNiSn and the higher valence edge in TiNiSn"}, "standard_errors": {}, "definitions": {"valence_offset_eV": "The film's valence edge less the substrate's.", "conduction_offset_eV": "The film's conduction edge less the substrate's.", "work_of_separation_J_per_m2": "The energy to part the interface into two relaxed slabs, with the film still strained.", "shortest_distance_across_A": "The shortest distance between an atom of the substrate and one of the film.", "interface_dipole_eV": "How far joining raises the film's levels against the substrate's, from where a common vacuum level puts them."}, "search": ["the learned potential PET-MAD, with D3's dispersion, relaxed 32 placings, and has a work of separation of 1.61 J/m² for this one", "BaMg₂Sb₂ ends, before relaxing and in one cell of its face, in Mg, Sb at 0.9 Å", "TiNiSn ends, before relaxing and in one cell of its face, in TiNiSn, TiNiSn at 2.1 Å"], "other_endings": [], "bonding": "shortest distance across 2.44 Å (Ni–Mg, the film's atom first); contacts within 1.17 times their covalent radii and 0.7 Å of both atoms' shortest: Ni–Mg 5.1 per nm² at 2.44–2.97 Å, Ni–Sb 2.0 per nm² at 2.75–2.86 Å, Sn–Mg 6.1 per nm² at 2.87–3.24 Å, Ti–Mg 6.1 per nm² at 2.87–3.50 Å, Ti–Sb 4.0 per nm² at 2.90–3.17 Å, Sn–Sb 2.0 per nm² at 3.03–3.10 Å", "structure": {"cell_A": [[0.0, 8.272, 0.0], [-11.94, -4.136, 0.0], [0.0, 0.0, 60.48]], "symbols": "Mg Sb Ba Sb Mg Mg Sb Ba Sb Mg Mg Sb Ba Sb Mg Mg Sb Ba Sb Mg Mg Sb Ba Sb Mg Mg Sb Ba Sb Mg Mg Sb Ba Sb Mg Mg Sb Ba Sb Mg Mg Sb Ba Sb Mg Mg Sb Ba Sb Mg Mg Sb Ba Sb Mg Mg Sb Ba Sb Mg Mg Sb Ba Sb Mg Mg Sb Ba Sb Mg Mg Sb Ba Sb Mg Ti Ni Sn Ti Ni Sn Ti Ni Sn Ti Ni Sn Ti Ni Sn Ti Ni Sn Ti Ni Sn Ti Ni Sn Ti Ni Sn Ti Ni Sn Ti Ni Sn Ti Ni Sn Ti Ni Sn Ti Ni Sn Ti Ni Sn Ti Ni Sn Ti Ni Sn Ti Ni Sn Ti Ni Sn Ti Ni Sn Ti Ni Sn Ti Ni Sn Ti Ni Sn Ti Ni Sn Ti Ni Sn Ti Ni Sn Ti Ni Sn Ti Ni Sn Ti Ni Sn Ti Ni Sn Ti Ni Sn Ti Ni Sn Ti Ni Sn Ti Ni Sn Ti Ni Sn Ti Ni Sn Ti Ni Sn Ti Ni Sn Ti Ni Sn Ti Ni Sn Ti Ni Sn Ti Ni Sn Ti Ni Sn Ti Ni Sn", "substrate_atoms": 75, "positions_from_the_learned_potential_A": [[-7.17, 1.38, 7.72], [-9.55, 2.76, 8.25], [-9.55, 0.0, 10.56], [-7.16, 1.38, 12.74], [-9.55, 2.76, 13.62], [-7.16, 1.38, 15.64], [-9.55, 2.76, 16.51], [-9.55, -0.0, 18.7], [-7.16, 1.38, 20.89], [-9.55, 2.76, 21.77], [-7.16, 1.38, 23.79], [-9.55, 2.76, 24.66], [-9.57, 0.05, 26.77], [-7.07, 1.6, 29.29], [-9.73, 2.73, 29.76], [-2.39, 1.38, 7.72], [-4.78, 2.76, 8.25], [-4.77, 0.0, 10.56], [-2.39, 1.38, 12.74], [-4.78, 2.76, 13.62], [-2.39, 1.38, 15.64], [-4.78, 2.76, 16.51], [-4.78, -0.0, 18.7], [-2.39, 1.38, 20.89], [-4.78, 2.76, 21.77], [-2.39, 1.38, 23.79], [-4.78, 2.76, 24.66], [-4.76, 0.03, 26.94], [-2.0, 1.47, 29.13], [-4.47, 2.59, 30.05], [-4.78, 5.52, 7.72], [-7.17, -1.38, 8.25], [-7.16, 4.14, 10.56], [-4.78, 5.51, 12.74], [-7.16, -1.38, 13.62], [-4.78, 5.51, 15.64], [-7.16, -1.38, 16.51], [-7.16, 4.14, 18.7], [-4.78, 5.51, 20.89], [-7.16, -1.38, 21.77], [-4.78, 5.51, 23.79], [-7.16, -1.38, 24.66], [-7.12, 4.1, 26.79], [-4.94, 5.4, 29.24], [-7.39, -1.32, 29.64], [-9.56, -2.76, 7.72], [-0.0, 2.76, 8.25], [-11.94, -4.13, 10.56], [-9.55, -2.76, 12.74], [0.0, 2.76, 13.62], [-9.55, -2.76, 15.64], [0.0, 2.76, 16.51], [0.0, 0.0, 18.7], [-9.55, -2.76, 20.89], [0.0, 2.76, 21.77], [-9.55, -2.76, 23.79], [0.0, 2.76, 24.66], [-0.04, 8.24, 26.74], [-9.57, -2.81, 28.66], [-11.53, -1.28, 29.97], [-0.0, 5.52, 7.72], [-2.39, 6.89, 8.25], [-2.39, 4.14, 10.56], [0.0, 5.51, 12.74], [-2.39, 6.89, 13.62], [0.0, 5.51, 15.64], [-2.39, 6.89, 16.51], [-2.39, 4.14, 18.7], [0.0, 5.51, 20.89], [-2.39, 6.89, 21.77], [0.0, 5.51, 23.79], [-2.39, 6.89, 24.66], [-2.42, 4.11, 26.84], [-0.09, 5.52, 28.96], [-2.46, 6.92, 29.7], [-6.63, 4.72, 52.49], [-2.11, 2.65, 52.48], [-3.61, 4.72, 52.76], [-3.55, 2.65, 50.58], [-5.04, 4.72, 50.55], [-6.52, 2.65, 50.5], [-6.53, 4.72, 48.45], [-2.05, 2.65, 48.45], [-3.54, 4.72, 48.47], [-3.54, 2.65, 46.39], [-5.03, 4.72, 46.39], [-6.53, 2.65, 46.39], [-6.53, 4.72, 44.31], [-2.05, 2.65, 44.31], [-3.55, 4.71, 44.31], [-3.54, 2.65, 42.23], [-5.03, 4.72, 42.23], [-6.53, 2.65, 42.23], [-6.53, 4.72, 40.14], [-2.05, 2.65, 40.14], [-3.55, 4.71, 40.14], [-3.54, 2.65, 38.06], [-5.03, 4.72, 38.06], [-6.53, 2.65, 38.06], [-6.53, 4.69, 36.0], [-2.03, 2.65, 35.94], [-3.54, 4.69, 35.98], [-3.55, 2.61, 33.87], [-5.01, 4.69, 33.86], [-6.55, 2.67, 33.85], [-6.54, 4.82, 31.81], [-2.0, 2.59, 31.62], [-3.44, 4.74, 31.84], [-0.66, 4.72, 52.49], [-8.08, -1.49, 52.48], [-9.58, 0.58, 52.76], [-9.52, -1.49, 50.58], [-11.01, 0.58, 50.55], [-0.55, 2.65, 50.5], [-0.56, 4.72, 48.45], [-8.02, -1.49, 48.45], [-9.51, 0.58, 48.47], [-9.51, -1.49, 46.39], [-11.0, 0.58, 46.39], [-0.56, 2.65, 46.39], [-0.56, 4.72, 44.31], [-8.02, -1.49, 44.31], [-9.52, 0.58, 44.31], [-9.51, -1.49, 42.23], [-11.0, 0.58, 42.23], [-0.56, 2.65, 42.23], [-0.56, 4.72, 40.14], [-8.02, -1.49, 40.14], [-9.52, 0.58, 40.14], [-9.51, -1.49, 38.06], [-11.0, 0.58, 38.06], [-0.56, 2.65, 38.06], [-0.55, 4.68, 36.0], [-8.03, -1.5, 36.03], [-9.51, 0.59, 35.99], [-9.51, -1.48, 33.95], [-10.99, 0.58, 33.92], [-0.59, 2.69, 33.79], [-0.55, 4.94, 31.77], [-7.92, -1.5, 32.05], [-9.56, 0.46, 31.8], [-6.63, 0.58, 52.49], [-2.11, 6.79, 52.48], [-3.61, 0.58, 52.76], [-3.55, 6.78, 50.58], [-5.04, 0.58, 50.55], [-6.52, -1.49, 50.5], [-6.53, 0.58, 48.45], [-2.05, 6.78, 48.45], [-3.54, 0.58, 48.47], [-3.54, 6.78, 46.39], [-5.03, 0.58, 46.39], [-6.53, -1.49, 46.39], [-6.53, 0.58, 44.31], [-2.05, 6.78, 44.31], [-3.55, 0.58, 44.31], [-3.54, 6.78, 42.23], [-5.03, 0.58, 42.23], [-6.53, -1.49, 42.23], [-6.53, 0.58, 40.14], [-2.05, 6.78, 40.14], [-3.55, 0.58, 40.14], [-3.54, 6.78, 38.06], [-5.03, 0.58, 38.06], [-6.53, -1.49, 38.06], [-6.53, 0.6, 36.01], [-2.06, 6.78, 36.03], [-3.53, 0.6, 36.02], [-3.54, 6.8, 33.99], [-5.05, 0.6, 33.99], [-6.47, -1.51, 34.03], [-6.56, 0.52, 31.91], [-2.03, 6.82, 32.11], [-3.68, 0.5, 31.85], [-0.66, 0.58, 52.49], [-8.08, 2.65, 52.48], [-9.58, 4.72, 52.76], [-9.52, 2.65, 50.58], [-11.01, -3.56, 50.55], [-0.55, 6.78, 50.5], [-0.56, 0.58, 48.45], [-8.02, 2.65, 48.45], [-9.51, 4.72, 48.47], [-9.51, 2.65, 46.39], [-11.0, -3.56, 46.39], [-0.56, 6.78, 46.39], [-0.56, 0.58, 44.31], [-8.02, 2.65, 44.31], [-9.52, 4.71, 44.31], [-9.51, 2.65, 42.23], [-11.0, -3.56, 42.23], [-0.56, 6.78, 42.23], [-0.56, 0.58, 40.14], [-8.02, 2.65, 40.14], [-9.52, 4.71, 40.14], [-9.51, 2.65, 38.06], [-11.0, -3.56, 38.06], [-0.56, 6.78, 38.06], [-0.55, 0.63, 35.98], [-8.01, 2.65, 35.96], [-9.53, 4.7, 35.96], [-9.5, 2.62, 33.81], [-11.01, -3.53, 33.85], [-0.49, 6.79, 34.04], [-0.71, 0.49, 31.85], [-7.99, 2.61, 31.71], [-9.5, 4.8, 31.74]], "relaxed_positions_A": [[-7.17, 1.38, 7.72], [-9.55, 2.76, 8.25], [-9.55, 0.0, 10.56], [-7.16, 1.38, 12.74], [-9.55, 2.76, 13.62], [-7.16, 1.38, 15.64], [-9.55, 2.76, 16.51], [-9.55, 0.0, 18.7], [-7.16, 1.38, 20.89], [-9.55, 2.76, 21.77], [-7.16, 1.38, 23.79], [-9.55, 2.76, 24.66], [-9.56, 0.01, 26.8], [-7.09, 1.54, 29.25], [-9.72, 2.64, 29.82], [-2.39, 1.38, 7.72], [-4.78, 2.76, 8.25], [-4.77, 0.0, 10.56], [-2.39, 1.38, 12.74], [-4.78, 2.76, 13.62], [-2.39, 1.38, 15.64], [-4.78, 2.76, 16.51], [-4.78, 0.0, 18.7], [-2.39, 1.38, 20.89], [-4.78, 2.76, 21.77], [-2.39, 1.38, 23.79], [-4.78, 2.76, 24.66], [-4.76, 0.02, 26.95], [-2.02, 1.47, 29.12], [-4.53, 2.58, 30.07], [-4.78, 5.52, 7.72], [-7.17, -1.38, 8.25], [-7.16, 4.14, 10.56], [-4.78, 5.51, 12.74], [-7.16, -1.38, 13.62], [-4.78, 5.51, 15.64], [-7.16, -1.38, 16.51], [-7.16, 4.14, 18.7], [-4.78, 5.51, 20.89], [-7.16, -1.38, 21.77], [-4.78, 5.51, 23.79], [-7.16, -1.38, 24.66], [-7.15, 4.09, 26.85], [-4.93, 5.38, 29.26], [-7.36, -1.35, 29.7], [-9.56, -2.76, 7.72], [-0.0, 2.76, 8.25], [-11.94, -4.13, 10.56], [-9.55, -2.76, 12.74], [0.0, 2.76, 13.62], [-9.55, -2.76, 15.64], [0.0, 2.76, 16.51], [0.0, 0.0, 18.7], [-9.55, -2.76, 20.89], [0.0, 2.76, 21.77], [-9.55, -2.76, 23.79], [0.0, 2.76, 24.66], [-0.04, 8.25, 26.75], [-9.65, -2.84, 28.84], [-11.62, -1.22, 29.97], [-0.0, 5.52, 7.72], [-2.39, 6.89, 8.25], [-2.39, 4.14, 10.56], [0.0, 5.51, 12.74], [-2.39, 6.89, 13.62], [0.0, 5.51, 15.64], [-2.39, 6.89, 16.51], [-2.39, 4.14, 18.7], [0.0, 5.51, 20.89], [-2.39, 6.89, 21.77], [0.0, 5.51, 23.79], [-2.39, 6.89, 24.66], [-2.43, 4.11, 26.86], [-0.11, 5.52, 28.87], [-2.4, 6.92, 29.71], [-6.6, 4.75, 52.5], [-2.07, 2.68, 52.5], [-3.58, 4.75, 52.77], [-3.51, 2.68, 50.59], [-5.0, 4.75, 50.57], [-6.48, 2.68, 50.52], [-6.49, 4.75, 48.46], [-2.01, 2.68, 48.47], [-3.51, 4.75, 48.49], [-3.51, 2.68, 46.41], [-5.0, 4.75, 46.41], [-6.49, 2.68, 46.4], [-6.49, 4.75, 44.32], [-2.01, 2.68, 44.32], [-3.51, 4.75, 44.32], [-3.51, 2.68, 42.24], [-5.0, 4.75, 42.24], [-6.49, 2.68, 42.24], [-6.49, 4.75, 40.16], [-2.01, 2.68, 40.16], [-3.51, 4.75, 40.16], [-3.51, 2.68, 38.07], [-5.0, 4.75, 38.07], [-6.49, 2.68, 38.07], [-6.5, 4.73, 36.01], [-1.98, 2.68, 35.94], [-3.51, 4.72, 35.98], [-3.51, 2.63, 33.87], [-4.98, 4.73, 33.86], [-6.5, 2.7, 33.88], [-6.48, 4.87, 31.86], [-2.01, 2.61, 31.63], [-3.36, 4.79, 31.88], [-0.63, 4.75, 52.5], [-8.04, -1.45, 52.5], [-9.55, 0.62, 52.77], [-9.48, -1.45, 50.59], [-10.97, 0.61, 50.57], [-0.51, 2.68, 50.52], [-0.52, 4.75, 48.46], [-7.98, -1.45, 48.47], [-9.48, 0.61, 48.49], [-9.48, -1.45, 46.41], [-10.97, 0.61, 46.41], [-0.52, 2.68, 46.4], [-0.52, 4.75, 44.32], [-7.98, -1.45, 44.32], [-9.48, 0.61, 44.32], [-9.48, -1.45, 42.24], [-10.97, 0.61, 42.24], [-0.52, 2.68, 42.24], [-0.52, 4.75, 40.16], [-7.98, -1.45, 40.16], [-9.48, 0.61, 40.16], [-9.48, -1.45, 38.07], [-10.97, 0.61, 38.07], [-0.52, 2.68, 38.07], [-0.52, 4.72, 36.0], [-8.01, -1.47, 36.04], [-9.48, 0.63, 36.01], [-9.47, -1.44, 33.98], [-10.95, 0.63, 33.95], [-0.54, 2.74, 33.76], [-0.48, 5.06, 31.71], [-7.87, -1.48, 32.1], [-9.54, 0.44, 31.82], [-6.6, 0.62, 52.5], [-2.07, 6.82, 52.5], [-3.58, 0.62, 52.77], [-3.51, 6.82, 50.59], [-5.0, 0.61, 50.57], [-6.48, -1.45, 50.52], [-6.49, 0.62, 48.46], [-2.01, 6.82, 48.47], [-3.51, 0.61, 48.49], [-3.51, 6.82, 46.41], [-5.0, 0.61, 46.41], [-6.49, -1.45, 46.4], [-6.49, 0.61, 44.32], [-2.01, 6.82, 44.32], [-3.51, 0.61, 44.32], [-3.51, 6.82, 42.24], [-5.0, 0.61, 42.24], [-6.49, -1.45, 42.24], [-6.49, 0.61, 40.16], [-2.01, 6.82, 40.16], [-3.51, 0.61, 40.16], [-3.51, 6.82, 38.07], [-5.0, 0.61, 38.07], [-6.49, -1.45, 38.07], [-6.51, 0.63, 36.03], [-2.02, 6.82, 36.04], [-3.49, 0.64, 36.03], [-3.51, 6.85, 34.02], [-5.02, 0.64, 34.02], [-6.43, -1.46, 34.06], [-6.54, 0.53, 31.94], [-2.01, 6.88, 32.12], [-3.68, 0.52, 31.86], [-0.63, 0.62, 52.5], [-8.04, 2.68, 52.5], [-9.55, 4.75, 52.77], [-9.48, 2.68, 50.59], [-10.97, -3.52, 50.57], [-0.51, 6.82, 50.52], [-0.52, 0.62, 48.46], [-7.98, 2.68, 48.47], [-9.48, 4.75, 48.49], [-9.48, 2.68, 46.41], [-10.97, -3.52, 46.41], [-0.52, 6.82, 46.4], [-0.52, 0.61, 44.32], [-7.98, 2.68, 44.32], [-9.48, 4.75, 44.32], [-9.48, 2.68, 42.24], [-10.97, -3.52, 42.24], [-0.52, 6.82, 42.24], [-0.52, 0.61, 40.16], [-7.98, 2.68, 40.16], [-9.48, 4.75, 40.16], [-9.48, 2.68, 38.07], [-10.97, -3.52, 38.07], [-0.52, 6.82, 38.07], [-0.52, 0.66, 35.96], [-7.98, 2.69, 35.97], [-9.5, 4.72, 35.95], [-9.45, 2.63, 33.8], [-10.98, -3.49, 33.8], [-0.46, 6.82, 34.03], [-0.72, 0.51, 31.84], [-7.94, 2.62, 31.76], [-9.37, 4.82, 31.8]], "largest_force_eV_per_A": 0.063}, "notes_on_the_results": {"warnings": ["Alone, the slab of TiNiSn has states deep in its gap, as a face that isn't fully reconstructed does. Its bare levels, the dipole and the work may therefore be far from a real surface's, and so may the line-up where the crystals hardly bond."]}, "run_times": ["structure search with the learned potential PET-MAD and D3 (207 atoms): 236 s on 16 vCPUs (AMD EPYC).", "r²SCAN+rVV10 potentials and edges of a bulk crystal in our DFT code, 2 runs (3 to 5 atoms): 6 to 7 s each on 16 vCPUs (AMD EPYC).", "HSE06 band edges of a bulk crystal in our DFT code, 2 runs (3 to 5 atoms): 8 to 9 s each on 16 vCPUs (AMD EPYC, Intel Xeon).", "r²SCAN+rVV10 relaxation of a slab in our DFT code, 3 runs (75 to 207 atoms): 55 to 1,328 s each on 16 vCPUs (Intel Xeon).", "r²SCAN+rVV10 single point of a slab in our DFT code (207 atoms): 405 s on 60 vCPUs (Intel Xeon).", "r²SCAN+rVV10 single point of a slab in our DFT code, 2 runs (75 to 132 atoms): 123 to 273 s each on 16 vCPUs (Intel Xeon)."]}